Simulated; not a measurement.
{"subject": "A substitution in water: the Si–O bond of Si(OH)₃–OH, attacked in water by water, with 6 further water molecules", "context": "The molecule can be a dissolved product of etching. The etchant is met in rinses and every aqueous bath. Clusters and etchants are crossed systematically, so this needn't be a workable etch, and one step's rate isn't a film's etch rate.", "cluster_smiles": "O[Si:1](O)(O)[OH:2]", "etchant_smiles": "[OH2:3]", "numbered_atoms": "1 is the centre, 2 leaves it, and 3 or an atom like it attacks. Protons on N, O, S and halogens are free to move, so the names are of the starting forms.", "total_charge": 0, "method": {"search": "A learned potential (OrbMol-v2), with a correction for the solvent that we fitted to DFT, searched at random for the complexes, intermediates and saddles, with protons passing directly or by way of the other molecules. It kept only paths on which the named etchant breaks the named bond, though a water may bind the centre too, and which leave the cluster's other bonds whole. So an attack by another of the molecules, on another bond or on a capping group may be faster. Most of that search ran on a quicker network that we taught to copy the potential, which then refined the lowest. All structures are closed shells, so no path by way of radicals, or of the solid's own electrons and holes, was searched.", "structures_and_vibrations": "B3LYP-D4 in PySCF, in a C-PCM continuum of water with SMD's radii (but at least 2 Å for metals), then converged the lowest candidates, followed each saddle downhill to both its ends by relaxations in short steps, and gave the vibrations, by differences of its forces. Its basis is def2-SVP on H to F, and def2-TZVP on heavier atoms without the main groups' f functions, with diffuse functions on N, chalcogens and halogens. Every structure, vibration and energy here is from DFT or beyond. ", "energies": "Final energies are single points by PySCF, in the def2-TZVPD basis with density fitting, in SMD's continuum of water at 25 °C, with SMD18's radii for Br and I and at least 2 Å for each metal. Elements past Kr have def2's scalar-relativistic core potentials, and there is no other relativity, no spin–orbit coupling and no counterpoise correction. The second continuum is C-PCM, with 1.2 times the van der Waals radii (1.32 Å for H, and at least 2.4 Å for metals) and no surface tensions. The values in a vacuum are on the same structures. There most ions with two or more negative charges don't bind their last electrons, which only the basis holds in.", "charges_and_bond_orders": "Charges, Wiberg's bond orders (both in intrinsic atomic orbitals) and frontier levels are ωB97M-V's in SMD. Atoms are numbered by their lines in that point's own structure, and angles are in degrees.", "free_energies": "A free energy adds to each method's energy the zero-point and thermal terms of a rigid rotor and harmonic oscillator, with Grimme's free-rotor entropy for soft modes, at 1 mol/L. Each state is the lowest arrangement that was found for it, with no symmetry number or entropy of conformers, so values are for one bond. Changes of conformer and of hydrogen bonds, the moves of protons away from an intermediate's centre or within the reactants' and products' complexes, and a metal's uptake of water are all taken to be fast.", "barriers_and_rates": "The barrier is the largest rise in free energy along the path, from the separate reactants, their complex, or any intermediate that is reached before that rise's top. B3LYP-D4, with estimated thermal terms, judges which minima off the path are so reached. But where such a minimum seemed deep enough to raise the barrier, and its way in lay within about 30 kJ/mol of that top, ωB97M-V at 25 °C settles it for all methods. Every method's barrier is along the path that is lowest by ωB97M-V, which needn't be its own lowest. Rates are Eyring's, with no tunnelling or recrossing. The continuum is that of pure water at 25 °C at every temperature, which is a rough stand-in for a hot or concentrated bath, and its own entropy is counted in the energy. Bringing molecules together costs a gas's entropy here, so a barrier from the separate reactants probably grows too fast with temperature, by roughly 15 kJ/mol in 100 K, and these rates give no reliable activation energy."}, "known_errors": "These calculations missed their check against measurements, in every method. On 31 measured rates of molecules in water, ωB97M-V's barriers are 13 kJ/mol (17%) off on average, which is over a hundredfold in rate. It orders 49 of 53 clearly different pairs of molecules' rates rightly, but its differences are about as far off as the measured ones are large. Against 19 etch rates of Si, Ge and their compounds, each taken as one site's barrier, it's 27 kJ/mol (30%) off, and orders only 16 of 21 clear pairs rightly, so it doesn't predict selectivities. Its 22 activation energies are 30 kJ/mol (51%) too low on average. No molecule tested an oxidation, fluoride's attack on Si, or any bond of Si or Ge but Si–O, and nothing tested HfO₂, ZrO₂, a low-k film or any III–V compound but AlN. For Si–O bonds, ωB97M-V's barriers are 13 kJ/mol (19%) too high on average for four methylsiloxanes with H₃O⁺ and OH⁻, but 30 (30%) too low against six etch rates of silica. In our own tests, three new searches in place of the one, with an earlier and less thorough way of following them up, moved 102 barriers by 4 kJ/mol (6%) on average, 13 of them by over 10, and by at most 26. Converging and vibrating the structures again in a triple-zeta basis on every atom moved 21 smaller cases' barriers by 1.2 kJ/mol (1.4%) on average, and by at most 4. The forces leave out the grid's response. Adding it, on a finer grid, moved 34 structures' free energies by 0.3 kJ/mol on average (0.4% of a typical barrier), and by at most 3.", "separate_reactants": {"about": "The zero of every level is the cluster alone at 1 mol/L, and the etchant together with its waters at 7.9 mol/L, which is pure water's 55.3 shared among such clusters, each in the continuum.", "cluster": {"centre": "Si2", "centre's_charge": 1.97, "centre's_neighbours": [{"atoms": "Si2–O5", "group": "OH, which leaves", "length_ang": 1.635, "bond_order": 0.75, "charge": -0.92, "hydrogen_bonds_accepted": 0}, {"atoms": "Si2–O1", "group": "OH", "length_ang": 1.635, "bond_order": 0.75, "charge": -0.92, "hydrogen_bonds_accepted": 0, "angle_from_the_leaving_atom": 114}, {"atoms": "Si2–O3", "group": "OH", "length_ang": 1.635, "bond_order": 0.75, "charge": -0.92, "hydrogen_bonds_accepted": 0, "angle_from_the_leaving_atom": 101}, {"atoms": "Si2–O4", "group": "OH", "length_ang": 1.635, "bond_order": 0.75, "charge": -0.92, "hydrogen_bonds_accepted": 0, "angle_from_the_leaving_atom": 114}], "highest_filled_eV": -11.397, "lowest_empty_eV": 0.559}, "etchant_with_its_waters": {"molecules": "7 H₂O", "highest_filled_eV": -11.264}}, "mechanism": "associative: the centre takes a new group, and the bond breaks afterwards", "lowest_path_found": [{"point": "the reactants' complex", "molecules": "SiH₄O₄ + 7 H₂O", "free_energy_at_25_C_kJ_per_mol": {"ωB97M-V": 5.4, "PBE0-D3(BJ)": 0.0, "r²SCAN-D4": -2.2, "LC-ωPBE-D3(BJ)": 8.6, "ωB97M-V in C-PCM": 3.5}, "energy_without_thermal_terms_by_ωB97M-V_kJ_per_mol": -59.5, "centre": "Si2", "centre's_charge": 1.93, "centre's_neighbours": [{"atoms": "Si2–O5", "group": "OH, which leaves", "length_ang": 1.628, "bond_order": 0.78, "charge": -0.94, "hydrogen_bonds_accepted": 0}, {"atoms": "Si2–O1", "group": "OH", "length_ang": 1.648, "bond_order": 0.72, "charge": -0.92, "hydrogen_bonds_accepted": 1, "angle_from_the_leaving_atom": 113}, {"atoms": "Si2–O3", "group": "OH", "length_ang": 1.649, "bond_order": 0.72, "charge": -0.91, "hydrogen_bonds_accepted": 1, "angle_from_the_leaving_atom": 108}, {"atoms": "Si2–O4", "group": "OH", "length_ang": 1.626, "bond_order": 0.78, "charge": -0.94, "hydrogen_bonds_accepted": 0, "angle_from_the_leaving_atom": 106}]}, {"point": "saddle 1", "what": "Between the two ends of its descents, Si2–O9 forms and H23 moves from O9 to O10.", "unstable_mode_per_cm": "411i", "that_mode_mostly_changes": ["O9–H23", "O10–H23"], "free_energy_at_25_C_kJ_per_mol": {"ωB97M-V": 71.5, "PBE0-D3(BJ)": 64.3, "r²SCAN-D4": 57.2, "LC-ωPBE-D3(BJ)": 68.7, "ωB97M-V in C-PCM": 77.8}, "energy_without_thermal_terms_by_ωB97M-V_kJ_per_mol": 6.4, "note": "By ωB97M-V, with the thermal terms, it lies under a neighbouring minimum, and so is no barrier from that side.", "centre": "Si2", "centre's_charge": 1.88, "centre's_neighbours": [{"atoms": "Si2–O5", "group": "OH, which leaves", "length_ang": 1.737, "bond_order": 0.59, "charge": -0.91, "hydrogen_bonds_accepted": 1}, {"atoms": "Si2–O1", "group": "OH", "length_ang": 1.694, "bond_order": 0.65, "charge": -0.88, "hydrogen_bonds_accepted": 1, "angle_from_the_leaving_atom": 92}, {"atoms": "Si2–O3", "group": "OH", "length_ang": 1.676, "bond_order": 0.7, "charge": -0.92, "hydrogen_bonds_accepted": 0, "angle_from_the_leaving_atom": 94}, {"atoms": "Si2–O4", "group": "OH", "length_ang": 1.693, "bond_order": 0.66, "charge": -0.89, "hydrogen_bonds_accepted": 1, "angle_from_the_leaving_atom": 90}, {"atoms": "Si2–O9", "group": "OH", "length_ang": 1.858, "bond_order": 0.46, "charge": -0.82, "hydrogen_bonds_accepted": 1, "angle_from_the_leaving_atom": 175}], "other_changing_bonds": [{"atoms": "O9–H23", "length_ang": 1.286, "bond_order": 0.36}, {"atoms": "O10–H23", "length_ang": 1.148, "bond_order": 0.48}]}, {"point": "intermediate 1", "what": "an adduct", "molecules": "SiH₅O₅⁻ + H₃O⁺ + 5 H₂O", "free_energy_at_25_C_kJ_per_mol": {"ωB97M-V": 74.8, "PBE0-D3(BJ)": 67.4, "r²SCAN-D4": 60.7, "LC-ωPBE-D3(BJ)": 72.1, "ωB97M-V in C-PCM": 80.9}, "energy_without_thermal_terms_by_ωB97M-V_kJ_per_mol": 6.0, "centre": "Si2", "centre's_charge": 1.87, "centre's_neighbours": [{"atoms": "Si2–O5", "group": "OH, which leaves", "length_ang": 1.759, "bond_order": 0.57, "charge": -0.92, "hydrogen_bonds_accepted": 1}, {"atoms": "Si2–O1", "group": "OH", "length_ang": 1.682, "bond_order": 0.7, "charge": -0.93, "hydrogen_bonds_accepted": 0, "angle_from_the_leaving_atom": 95}, {"atoms": "Si2–O3", "group": "OH", "length_ang": 1.701, "bond_order": 0.65, "charge": -0.88, "hydrogen_bonds_accepted": 1, "angle_from_the_leaving_atom": 90}, {"atoms": "Si2–O4", "group": "OH", "length_ang": 1.698, "bond_order": 0.65, "charge": -0.89, "hydrogen_bonds_accepted": 1, "angle_from_the_leaving_atom": 89}, {"atoms": "Si2–O9", "group": "OH", "length_ang": 1.806, "bond_order": 0.5, "charge": -0.85, "hydrogen_bonds_accepted": 1, "angle_from_the_leaving_atom": 175}]}, {"point": "saddle 2", "what": "Between the two ends of its descents, H17 moves from O9 to O6 and H30 moves from O6 to O5.", "unstable_mode_per_cm": "625i", "that_mode_mostly_changes": ["O6–H17", "O9–H17"], "free_energy_at_25_C_kJ_per_mol": {"ωB97M-V": 79.3, "PBE0-D3(BJ)": 70.9, "r²SCAN-D4": 61.3, "LC-ωPBE-D3(BJ)": 75.1, "ωB97M-V in C-PCM": 87.0}, "energy_without_thermal_terms_by_ωB97M-V_kJ_per_mol": 17.5, "centre": "Si2", "centre's_charge": 1.87, "centre's_neighbours": [{"atoms": "Si2–O5", "group": "OH, which leaves", "length_ang": 1.775, "bond_order": 0.54, "charge": -0.89, "hydrogen_bonds_accepted": 1}, {"atoms": "Si2–O1", "group": "OH", "length_ang": 1.688, "bond_order": 0.7, "charge": -0.93, "hydrogen_bonds_accepted": 0, "angle_from_the_leaving_atom": 90}, {"atoms": "Si2–O3", "group": "OH", "length_ang": 1.705, "bond_order": 0.64, "charge": -0.88, "hydrogen_bonds_accepted": 1, "angle_from_the_leaving_atom": 90}, {"atoms": "Si2–O4", "group": "OH", "length_ang": 1.776, "bond_order": 0.56, "charge": -0.91, "hydrogen_bonds_accepted": 1, "angle_from_the_leaving_atom": 177}, {"atoms": "Si2–O7", "group": "OH", "length_ang": 1.699, "bond_order": 0.65, "charge": -0.89, "hydrogen_bonds_accepted": 1, "angle_from_the_leaving_atom": 88}], "other_changing_bonds": [{"atoms": "O5–H30", "length_ang": 1.583, "bond_order": 0.17}, {"atoms": "O6–H17", "length_ang": 1.226, "bond_order": 0.41}, {"atoms": "O9–H17", "length_ang": 1.197, "bond_order": 0.43}]}, {"point": "intermediate 2", "what": "an adduct", "molecules": "SiH₆O₅ + 6 H₂O", "free_energy_at_25_C_kJ_per_mol": {"ωB97M-V": 52.5, "PBE0-D3(BJ)": 55.2, "r²SCAN-D4": 48.1, "LC-ωPBE-D3(BJ)": 56.9, "ωB97M-V in C-PCM": 57.4}, "energy_without_thermal_terms_by_ωB97M-V_kJ_per_mol": -15.8, "centre": "Si2", "centre's_charge": 1.88, "centre's_neighbours": [{"atoms": "Si2–O5", "group": "OH₂, which leaves", "length_ang": 2.065, "bond_order": 0.32, "charge": -0.72, "hydrogen_bonds_accepted": 0}, {"atoms": "Si2–O1", "group": "OH", "length_ang": 1.659, "bond_order": 0.72, "charge": -0.9, "hydrogen_bonds_accepted": 1, "angle_from_the_leaving_atom": 88}, {"atoms": "Si2–O3", "group": "OH", "length_ang": 1.674, "bond_order": 0.68, "charge": -0.89, "hydrogen_bonds_accepted": 1, "angle_from_the_leaving_atom": 81}, {"atoms": "Si2–O4", "group": "OH", "length_ang": 1.713, "bond_order": 0.61, "charge": -0.9, "hydrogen_bonds_accepted": 1, "angle_from_the_leaving_atom": 175}, {"atoms": "Si2–O7", "group": "OH", "length_ang": 1.66, "bond_order": 0.73, "charge": -0.91, "hydrogen_bonds_accepted": 0, "angle_from_the_leaving_atom": 85}]}, {"point": "saddle 3", "what": "Between the two ends of its descents, Si2–O5 breaks.", "unstable_mode_per_cm": "97i", "that_mode_mostly_changes": ["Si2–O5"], "free_energy_at_25_C_kJ_per_mol": {"ωB97M-V": 52.5, "PBE0-D3(BJ)": 56.0, "r²SCAN-D4": 49.1, "LC-ωPBE-D3(BJ)": 57.8, "ωB97M-V in C-PCM": 56.2}, "energy_without_thermal_terms_by_ωB97M-V_kJ_per_mol": -14.9, "centre": "Si2", "centre's_charge": 1.89, "centre's_neighbours": [{"atoms": "Si2–O5", "group": "OH₂, which leaves", "length_ang": 2.175, "bond_order": 0.27, "charge": -0.74, "hydrogen_bonds_accepted": 0}, {"atoms": "Si2–O1", "group": "OH", "length_ang": 1.652, "bond_order": 0.73, "charge": -0.9, "hydrogen_bonds_accepted": 1, "angle_from_the_leaving_atom": 87}, {"atoms": "Si2–O3", "group": "OH", "length_ang": 1.668, "bond_order": 0.69, "charge": -0.89, "hydrogen_bonds_accepted": 1, "angle_from_the_leaving_atom": 80}, {"atoms": "Si2–O4", "group": "OH", "length_ang": 1.701, "bond_order": 0.63, "charge": -0.9, "hydrogen_bonds_accepted": 1, "angle_from_the_leaving_atom": 175}, {"atoms": "Si2–O7", "group": "OH", "length_ang": 1.654, "bond_order": 0.74, "charge": -0.91, "hydrogen_bonds_accepted": 0, "angle_from_the_leaving_atom": 83}]}, {"point": "the products' complex", "molecules": "SiH₄O₄ + 7 H₂O", "free_energy_at_25_C_kJ_per_mol": {"ωB97M-V": 9.8, "PBE0-D3(BJ)": 4.2, "r²SCAN-D4": 2.2, "LC-ωPBE-D3(BJ)": 12.6, "ωB97M-V in C-PCM": 8.7}, "energy_without_thermal_terms_by_ωB97M-V_kJ_per_mol": -52.8, "centre": "Si2", "centre's_charge": 1.94, "centre's_neighbours": [{"atoms": "Si2–O5", "group": "OH₂, which leaves", "length_ang": 3.654, "bond_order": 0, "charge": -0.78, "hydrogen_bonds_accepted": 1}, {"atoms": "Si2–O1", "group": "OH", "length_ang": 1.626, "bond_order": 0.79, "charge": -0.94, "hydrogen_bonds_accepted": 0}, {"atoms": "Si2–O3", "group": "OH", "length_ang": 1.63, "bond_order": 0.76, "charge": -0.93, "hydrogen_bonds_accepted": 1}, {"atoms": "Si2–O4", "group": "OH", "length_ang": 1.646, "bond_order": 0.72, "charge": -0.89, "hydrogen_bonds_accepted": 1}, {"atoms": "Si2–O7", "group": "OH", "length_ang": 1.644, "bond_order": 0.73, "charge": -0.91, "hydrogen_bonds_accepted": 1}]}], "barrier": {"at_25_C_kJ_per_mol": {"ωB97M-V": 79.3, "PBE0-D3(BJ)": 71.0, "r²SCAN-D4": 63.5, "LC-ωPBE-D3(BJ)": 75.1, "ωB97M-V in C-PCM": 87.0}, "range_over_the_methods_kJ_per_mol": 23.5, "that_range_as_percent_of_ωB97M-V's_barrier": 30, "by_ωB97M-V_it_runs": "from the separate reactants to saddle 2", "its_parts_by_ωB97M-V_kJ_per_mol": {"energy_in_a_vacuum": 0.8, "the_continuum": 16.7, "zero_point_energy": 8.6, "thermal_enthalpy": -6.8, "minus_T_times_entropy": 60.1}, "the_same_rise_by_the_structures'_B3LYP-D4_kJ_per_mol": 77.9}, "rates": [{"celsius": 25, "barrier_by_ωB97M-V_kJ_per_mol": 79.3, "log10_of_the_rate_per_second_in_pure_water": {"ωB97M-V": -1.1, "PBE0-D3(BJ)": 0.4, "r²SCAN-D4": 1.7, "LC-ωPBE-D3(BJ)": -0.4, "ωB97M-V in C-PCM": -2.5}}, {"celsius": 80, "barrier_by_ωB97M-V_kJ_per_mol": 90.7, "log10_of_the_rate_per_second_in_pure_water": {"ωB97M-V": -0.6, "PBE0-D3(BJ)": 0.7, "r²SCAN-D4": 2.1, "LC-ωPBE-D3(BJ)": 0.1, "ωB97M-V in C-PCM": -1.7}}, {"celsius": 160, "barrier_by_ωB97M-V_kJ_per_mol": 107.6, "log10_of_the_rate_per_second_in_pure_water": {"ωB97M-V": 0.0, "PBE0-D3(BJ)": 1.0, "r²SCAN-D4": 2.1, "LC-ωPBE-D3(BJ)": 0.5, "ωB97M-V in C-PCM": -1.0}}], "another_path": {"mechanism": "associative: the centre takes a new group, and the bond breaks afterwards", "points": ["the reactants' complex", "saddle 1", "intermediate 1", {"point": "saddle 4", "what": "Between the two ends of its descents, Si2–O5 breaks, H17 moves from O9 to O6 and H30 moves from O6 to O5.", "unstable_mode_per_cm": "401i", "that_mode_mostly_changes": ["O9–H17", "O6–H17"], "free_energy_at_25_C_kJ_per_mol": {"PBE0-D3(BJ)": 73.3, "r²SCAN-D4": 64.5, "LC-ωPBE-D3(BJ)": 79.1, "ωB97M-V in C-PCM": 88.5}, "energy_without_thermal_terms_by_ωB97M-V_kJ_per_mol": 19.3, "centre": "Si2", "centre's_charge": 1.87, "centre's_neighbours": [{"atoms": "Si2–O5", "group": "OH, which leaves", "length_ang": 1.816, "bond_order": 0.51, "charge": -0.86, "hydrogen_bonds_accepted": 1}, {"atoms": "Si2–O1", "group": "OH", "length_ang": 1.684, "bond_order": 0.7, "charge": -0.93, "hydrogen_bonds_accepted": 0, "angle_from_the_leaving_atom": 92}, {"atoms": "Si2–O3", "group": "OH", "length_ang": 1.7, "bond_order": 0.65, "charge": -0.88, "hydrogen_bonds_accepted": 1, "angle_from_the_leaving_atom": 89}, {"atoms": "Si2–O4", "group": "OH", "length_ang": 1.756, "bond_order": 0.56, "charge": -0.9, "hydrogen_bonds_accepted": 1, "angle_from_the_leaving_atom": 178}, {"atoms": "Si2–O7", "group": "OH", "length_ang": 1.693, "bond_order": 0.66, "charge": -0.89, "hydrogen_bonds_accepted": 1, "angle_from_the_leaving_atom": 88}], "other_changing_bonds": [{"atoms": "O5–H30", "length_ang": 1.443, "bond_order": 0.24}, {"atoms": "O6–H17", "length_ang": 1.139, "bond_order": 0.49}, {"atoms": "O6–H30", "length_ang": 1.061, "bond_order": 0.6}, {"atoms": "O9–H17", "length_ang": 1.296, "bond_order": 0.35}]}, "the products' complex"], "barrier_at_25_C_kJ_per_mol": {"PBE0-D3(BJ)": 73.3, "r²SCAN-D4": 66.7, "LC-ωPBE-D3(BJ)": 79.1, "ωB97M-V in C-PCM": 88.5}}, "other_saddles_or_held_points": {"about": "These are the structures' own B3LYP-D4 energies, with no thermal terms, above the reactants' complex. None is on the paths above.", "list": [{"between": ["the reactants' complex", "an adduct"], "is_a_saddle": true, "energy_kJ_per_mol": 71.2, "changing_bonds_ang": ["Si–O 2.26"]}, {"between": ["intermediate 2", "an adduct"], "is_a_saddle": true, "energy_kJ_per_mol": 108.9, "changing_bonds_ang": ["O–H 1.53", "O–H 1.03", "O–H 1.18", "O–H 1.51", "O–H 1.24", "O–H 1.04"]}]}, "starts_in_the_search": 9612, "series": ["Si–OH, with OH or OSiH₃ on the centre, in which what changes is the number of OSiH₃ groups on the centre", "Si–OH, with OH or F on the centre, in which what changes is the number of F groups on the centre", "Si(OH)₃ bound to a precursor's leftover group, in which what changes is the group that leaves", "Si–OH, with OH or CH₃ on the centre, in which what changes is the number of CH₃ groups on the centre", "Si(OH)₃–OH with each etchant"], "structures_ang": {"the separate cluster": ["O -0.570 -1.533 0.011", "Si 0.000 -0.001 0.001", "O -1.111 1.107 -0.460", "O 1.263 -0.134 -1.029", "O 0.416 0.558 1.480", "H -1.345 -1.737 0.555", "H -1.536 1.007 -1.324", "H 1.793 0.654 -1.218", "H 1.091 0.079 1.984"], "the reactants' complex": ["O -0.471 1.575 0.036", "Si -1.090 0.624 -1.160", "O -0.655 -0.939 -0.870", "O -2.701 0.837 -1.190", "O -0.552 1.029 -2.643", "O -1.470 0.797 2.479", "O 2.208 1.428 0.116", "O -3.898 0.418 1.198", "O -0.216 -1.525 1.745", "O 2.435 -1.157 0.879", "O 2.156 0.805 -2.636", "O 1.791 -1.830 -1.781", "H 0.521 1.588 0.125", "H -0.552 -1.217 0.077", "H -3.199 0.666 -0.346", "H 0.436 0.987 -2.758", "H -1.299 1.367 3.243", "H -1.065 1.246 1.698", "H 2.375 0.515 0.479", "H 2.744 2.038 0.643", "H -4.183 -0.501 1.317", "H -3.120 0.525 1.793", "H -0.580 -2.333 2.137", "H -0.662 -0.771 2.201", "H 1.556 -1.324 1.284", "H 2.346 -1.522 -0.028", "H 2.181 -0.168 -2.500", "H 2.324 1.160 -1.737", "H 1.791 -2.687 -2.233", "H 0.848 -1.630 -1.569"], "saddle 1": ["O -0.227 1.626 0.347", "Si 0.575 1.548 -1.143", "O 0.727 2.974 -2.011", "O 1.087 0.102 -1.860", "O 2.123 1.721 -0.374", "O 1.072 -2.217 1.338", "O -0.165 -2.237 -1.132", "O -0.318 -0.131 2.378", "O -1.092 1.217 -1.893", "O -2.286 -0.719 -1.030", "O 3.302 -0.502 0.791", "O -2.916 -0.335 1.503", "H -1.190 1.702 0.283", "H -0.058 3.230 -2.515", "H 2.028 -0.077 -1.715", "H 2.198 2.495 0.201", "H 0.559 -1.530 1.833", "H 1.159 -2.972 1.938", "H 0.335 -1.462 -1.485", "H 0.222 -2.362 -0.234", "H -0.067 0.261 3.228", "H -0.140 0.561 1.689", "H -1.754 0.216 -1.432", "H -1.074 1.103 -2.856", "H -2.556 -0.567 -0.071", "H -1.551 -1.416 -1.013", "H 2.569 -1.125 0.975", "H 2.866 0.298 0.414", "H -2.039 -0.311 1.959", "H -3.388 -1.091 1.886"], "intermediate 1": ["O 0.646 2.950 -2.095", "Si 0.510 1.560 -1.158", "O -0.249 1.671 0.360", "O 1.025 0.101 -1.859", "O 2.082 1.725 -0.386", "O 0.998 -2.231 1.287", "O -0.243 -2.217 -1.171", "O -0.355 -0.132 2.347", "O -1.131 1.270 -1.854", "O -2.339 -0.741 -1.034", "O 3.243 -0.541 0.715", "O -2.938 -0.386 1.474", "H 1.511 3.377 -2.012", "H -1.212 1.758 0.301", "H 1.963 -0.084 -1.704", "H 2.120 2.421 0.284", "H 0.499 -1.537 1.788", "H 1.077 -2.989 1.885", "H 0.268 -1.440 -1.512", "H 0.143 -2.359 -0.274", "H -0.112 0.242 3.207", "H -0.177 0.576 1.673", "H -1.860 0.153 -1.391", "H -1.151 1.267 -2.822", "H -2.603 -0.602 -0.061", "H -1.581 -1.434 -1.038", "H 2.506 -1.156 0.904", "H 2.812 0.272 0.358", "H -2.059 -0.344 1.928", "H -3.395 -1.150 1.859"], "saddle 2": ["O -3.245 -0.419 1.705", "Si -1.773 -0.325 0.885", "O -1.790 -0.254 -0.819", "O -1.610 -2.089 0.766", "O -1.849 1.447 0.970", "O 0.083 2.776 -0.133", "O -0.299 -0.255 1.729", "O 2.104 0.072 -2.165", "O -0.169 1.400 -2.103", "O 1.882 -1.110 0.280", "O 0.365 -3.193 -0.725", "O 2.374 1.871 0.988", "H -3.580 -1.324 1.779", "H -1.778 -1.130 -1.235", "H -1.484 -2.523 1.622", "H -2.694 1.818 0.677", "H 0.004 2.139 -1.178", "H 0.932 2.486 0.298", "H 2.863 0.675 -2.160", "H -0.078 0.633 2.046", "H 2.074 -0.322 -1.253", "H 2.526 0.963 0.673", "H -0.813 0.739 -1.705", "H 0.701 0.901 -2.203", "H 1.125 -0.781 0.823", "H 1.526 -1.953 -0.088", "H 0.492 -4.099 -0.407", "H -0.392 -2.832 -0.188", "H 3.171 2.362 0.732", "H -0.669 2.326 0.387"], "intermediate 2": ["O 0.353 -0.585 0.953", "Si -1.220 -0.788 0.465", "O -1.565 -0.615 -1.164", "O -1.173 -2.499 0.389", "O -1.405 1.268 0.406", "O 0.529 2.416 -1.134", "O -2.418 -0.721 1.613", "O 1.592 1.875 1.316", "O 0.727 0.198 -2.638", "O 2.157 -1.537 -0.992", "O 0.449 -3.696 -1.463", "O -0.683 2.409 2.733", "H 0.727 0.309 1.123", "H -1.736 -1.463 -1.601", "H -1.076 -2.949 1.240", "H -1.237 1.725 1.276", "H 0.700 1.683 -1.787", "H -0.797 1.722 -0.233", "H 2.556 1.882 1.413", "H -2.753 0.148 1.872", "H 1.396 2.205 0.408", "H -0.890 3.351 2.828", "H -0.140 -0.076 -2.272", "H 1.357 -0.390 -2.155", "H 1.623 -1.212 -0.234", "H 1.699 -2.375 -1.232", "H 0.715 -4.565 -1.130", "H -0.162 -3.330 -0.773", "H 0.249 2.375 2.419", "H 0.426 3.231 -1.647"], "saddle 3": ["O 0.328 -0.588 0.949", "Si -1.231 -0.839 0.465", "O -1.574 -0.625 -1.153", "O -1.179 -2.538 0.392", "O -1.439 1.325 0.409", "O 0.542 2.442 -1.150", "O -2.433 -0.731 1.596", "O 1.575 1.856 1.295", "O 0.711 0.201 -2.627", "O 2.164 -1.526 -0.989", "O 0.488 -3.714 -1.454", "O -0.655 2.429 2.772", "H 0.692 0.313 1.110", "H -1.774 -1.457 -1.609", "H -1.095 -2.995 1.240", "H -1.255 1.769 1.277", "H 0.697 1.696 -1.792", "H -0.829 1.771 -0.228", "H 2.539 1.833 1.386", "H -2.760 0.149 1.828", "H 1.383 2.198 0.389", "H -0.829 3.377 2.881", "H -0.153 -0.074 -2.252", "H 1.346 -0.384 -2.148", "H 1.630 -1.205 -0.229", "H 1.714 -2.370 -1.224", "H 0.778 -4.575 -1.117", "H -0.136 -3.365 -0.771", "H 0.264 2.371 2.426", "H 0.492 3.256 -1.671"], "the products' complex": ["O -2.286 0.327 2.059", "Si -1.104 -0.402 1.213", "O -1.567 -0.544 -0.343", "O -0.853 -1.925 1.786", "O -2.185 3.015 1.926", "O -0.487 1.654 -1.926", "O 0.321 0.404 1.368", "O -0.181 -2.087 -2.004", "O 0.097 2.918 0.384", "O 2.499 -0.820 0.096", "O 1.064 -3.266 0.191", "O 1.676 -0.037 -2.375", "H -2.315 1.323 2.045", "H -1.061 -1.148 -0.966", "H -0.626 -2.033 2.722", "H -2.924 3.404 1.435", "H -0.063 2.596 -0.545", "H -1.045 0.991 -1.472", "H 0.492 -1.435 -2.303", "H 0.342 1.355 1.083", "H 0.297 -2.648 -1.353", "H 2.097 -0.279 -1.507", "H -1.396 3.136 1.346", "H 0.822 3.559 0.338", "H 1.808 -0.340 0.605", "H 2.184 -1.748 0.114", "H 1.279 -4.186 0.407", "H 0.395 -2.978 0.849", "H 2.398 0.049 -3.015", "H 0.323 1.143 -2.157"], "saddle 4": ["O -2.694 0.214 2.429", "Si -1.375 0.263 1.383", "O -1.595 0.418 -0.295", "O -1.417 -1.484 1.208", "O -1.290 2.074 1.499", "O 0.536 3.273 0.286", "O 0.192 0.205 2.022", "O 0.486 -1.897 -2.943", "O 0.225 1.867 -1.665", "O 2.162 -1.083 0.559", "O 0.210 -2.859 -0.391", "O 2.159 0.080 -1.951", "H -2.915 1.067 2.828", "H -1.743 -0.432 -0.736", "H -1.453 -1.957 2.050", "H -2.093 2.524 1.198", "H 0.488 2.653 -0.668", "H 1.393 3.114 0.717", "H 0.871 -2.591 -3.499", "H 0.535 1.059 2.321", "H 0.342 -2.322 -2.062", "H 1.646 -0.624 -2.415", "H -0.496 1.309 -1.262", "H 0.994 1.231 -1.794", "H 1.507 -0.590 1.108", "H 1.642 -1.853 0.243", "H 0.091 -3.804 -0.213", "H -0.441 -2.380 0.200", "H 2.244 -0.273 -1.030", "H -0.211 2.798 0.872"]}, "run_times": ["search by a learned potential (OrbMol-v2) plus a model of solvation (30 atoms): 912 s on 32 vCPUs (Intel Xeon).", "convergence of saddles, with the descents to their ends, by B3LYP-D4 in C-PCM water, in PySCF, 6 runs (30 atoms): 297 to 995 s each on 8 vCPUs (AMD EPYC, Intel Xeon).", "relaxation of the lowest candidates by B3LYP-D4 in C-PCM water, in PySCF, 4 runs (30 atoms): 387 to 505 s each on 8 vCPUs (AMD EPYC, Intel Xeon).", "vibrations by B3LYP-D4 in C-PCM water, in PySCF, 8 runs (30 atoms): 510 to 749 s each on 32 vCPUs (AMD EPYC).", "def2-TZVPD single points in PySCF, in four functionals in SMD water, and in ωB97M-V also in C-PCM and a vacuum, 9 runs (30 atoms): 576 to 754 s each on 8 vCPUs (AMD EPYC, Intel Xeon).", "search by a learned potential (OrbMol-v2) plus a model of solvation, 2 runs (3 to 9 atoms): 10 to 208 s each on 4 vCPUs (AMD EPYC).", "relaxation of the lowest candidates by B3LYP-D4 in C-PCM water, in PySCF, 3 runs (3 to 21 atoms): 17 to 242 s each on 4 vCPUs (AMD EPYC).", "vibrations by B3LYP-D4 in C-PCM water, in PySCF, 2 runs (3 to 9 atoms): 7 to 62 s each on 4 vCPUs (AMD EPYC).", "search by a learned potential (OrbMol-v2) plus a model of solvation (21 atoms): 900 s on 16 vCPUs (AMD EPYC).", "vibrations by B3LYP-D4 in C-PCM water, in PySCF (21 atoms): 243 s on 16 vCPUs (AMD EPYC).", "def2-TZVPD single points in PySCF, in four functionals in SMD water, and in ωB97M-V also in C-PCM and a vacuum, 3 runs (3 to 21 atoms): 18 to 243 s each on 4 vCPUs (AMD EPYC, Intel Xeon)."]}